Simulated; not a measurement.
{"series": "Local modes of Fe_Ga–H_i in wurtzite GaN, by charge", "what_changes": "the charge", "about": "These values are gathered from the members' own records, and the series may have further members that aren't given here. A pair of members is compared in the methods that have both. The methods disagree on it if two put it in opposite orders, each by more than any stated margin, and it's otherwise too close to tell if one is within that margin. Signs are counted likewise. A percentage is null where the mean size is within the margin. Agreement between methods doesn't show that they're right.", "quantities": [{"quantity": "the harmonic wavenumber of the highest local vibrational mode of the defect's light atoms and their neighbours, in cm⁻¹", "methods_and_checks": ["Plane-wave PAW DFT in VASP, by finite displacements, in cells of 64 to 224 sites. Each method relaxes the defect itself, on one fixed lattice. A mode counts as local only outside the host's phonon bands, so a defect with none may still vibrate faster than one whose mode lies in a gap between them. Another method's value is for the mode that is highest in r²SCAN, though it may not be that method's own highest. It's r²SCAN's value times their ratio, which may be from a smaller cell or fewer k-points. A small v is a vacancy. For modes of H, r²SCAN passed a check against 43 measured lines, mostly stretches, in Si, Ge, III–V and II–VI compounds and oxides. Taking the anharmonic fundamental where one is given, it was 3.3% off on average and 12% at worst, and its changes between defects in one host were 15% off, with the right sign in all 61 that were over 3%. Ten of those stretches have only a harmonic value, which was 5% too high on average. With the same anharmonic shifts, HSE06 was about 4% off (mostly too high), PBEsol 6% (mostly too low) and RPBE 3%."], "members": [{"member": "0", "note": "In r²SCAN it lies 326% above the host's phonon bands. The light atom with the largest share is H (94%), which is nearest to N at 1.03 Å and Fe at 1.85 Å.", "r²SCAN": 3161.0, "HSE06": 3395.0, "PBEsol": 3018.0, "RPBE": 3118.0}, {"member": "+1", "note": "In r²SCAN it lies 364% above the host's phonon bands. The light atom with the largest share is H (94%), which is nearest to N at 1.02 Å and Fe at 2.03 Å.", "r²SCAN": 3441.0, "HSE06": 3548.0, "PBEsol": 3271.0, "RPBE": 3367.0}], "agreement": {"margin": 10.0, "all methods": {"on_each_member's_sign": {"agree": 2, "disagree": 0}, "on_each_pair's_order": {"agree": 1, "disagree": 0}}, "HSE06 against r²SCAN": {"on_each_member's_sign": {"agree": 2, "disagree": 0}, "on_each_pair's_order": {"agree": 1, "disagree": 0}, "mean_difference": 170.0, "mean_absolute_difference_as_percent_of_the_mean_size": 5.2, "mean_absolute_difference_in_changes_between_members_as_percent_of_their_mean_size": 45.4}, "PBEsol against r²SCAN": {"on_each_member's_sign": {"agree": 2, "disagree": 0}, "on_each_pair's_order": {"agree": 1, "disagree": 0}, "mean_difference": -156.0, "mean_absolute_difference_as_percent_of_the_mean_size": 4.7, "mean_absolute_difference_in_changes_between_members_as_percent_of_their_mean_size": 9.6}, "RPBE against r²SCAN": {"on_each_member's_sign": {"agree": 2, "disagree": 0}, "on_each_pair's_order": {"agree": 1, "disagree": 0}, "mean_difference": -58.5, "mean_absolute_difference_as_percent_of_the_mean_size": 1.8, "mean_absolute_difference_in_changes_between_members_as_percent_of_their_mean_size": 11.1}}}]}